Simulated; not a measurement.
{"formula": "Y8MgNi2Al", "space_group": "Imm2", "property": "plasma frequency and Fermi velocity", "method": {"name": "r²SCAN", "program": "The DFT code and BoltzTraP2 26.3.1", "known_error": "In our tests on 28 metals, its plasma frequencies missed the measured ones by 13% in the median and were mostly too high, most of all in the magnets Fe and FeSn, at 1.7 and 2.6 times the measured."}, "notes": ["BoltzTraP2 interpolated the bands from 1000 irreducible k-points. The sums over the Fermi surface are at 300 K, without spin–orbit coupling. The plasma frequency is Drude's, unscreened. All electrons are taken to have one mean free path λ, which isn't calculated. Correlations that make electrons heavier are left out."], "structure": {"cell": {"a": 9.544, "b": 9.646, "c": 13.546}, "sites": [["Y", "2a", 0, 0, 0], ["Y", "2a", 0, 0, 0.3739], ["Y", "2b", 0, 0.5, 0.1229], ["Y", "2b", 0, 0.5, 0.7449], ["Y", "4c", 0.1944, 0, 0.7852], ["Y", "4d", 0, 0.1993, 0.5893], ["Y", "8e", 0.1878, 0.1843, 0.1851], ["Y", "8e", 0.1887, 0.3104, 0.937], ["Mg", "4d", 0, 0.3463, 0.3637], ["Ni", "4c", 0.2142, 0, 0.5788], ["Ni", "4d", 0, 0.2155, 0.795], ["Al", "4c", 0.3424, 0, 0.0201]], "relaxed_in": "r²SCAN", "starting_structure": "a guess, made by putting other elements into another crystal's structure, and relaxing or resizing it with learned potentials"}, "values": {"plasma_frequency_eV": 1.32, "rms_fermi_velocity_1e5_m_per_s": 1.42, "resistivity_times_mean_free_path_1e-16_ohm_m2": 45.2, "lowest_plasma_frequency_eV": 1.2, "highest_plasma_frequency_eV": 1.38, "resistivity_times_mean_free_path_along_best_axis_1e-16_ohm_m2": 42.0, "resistivity_times_mean_free_path_along_worst_axis_1e-16_ohm_m2": 51.8}, "ground_state": {"method": "r²SCAN", "program": "dft", "energy_above_hull_meV_per_atom": 0, "magnetic_order": "none"}, "notes_on_the_results": {"notes": ["The plasma frequency is 1.38 eV along c, 1.36 along a and 1.20 along b, with a root mean square of 1.32. On their own k-mesh, these sums have 0.85 states per eV and atom at the Fermi level.", "The resistivity times λ is 42.0 × 10⁻¹⁶ Ω m² along c, 43.1 along a and 51.8 along b, with a harmonic mean of 45.2."]}, "run_times": {"this_property": ["r²SCAN single point with band energies, 10 runs (24 atoms, 72 k-points): from 31 s (bands at 27 k-points) to 3.2 min (bands at 320 k-points) on 16 vCPUs (AMD EPYC), summing to 24 min.", "BoltzTraP2, band interpolation and Boltzmann transport, 5 runs (24 atoms, 14 bands): from 3 s (27 irreducible k-points) to 8 s (1,000 irreducible k-points) on 4 vCPUs (Intel Xeon), summing to 22 s.", "Together these used 6.4 vCPU-hours."]}}